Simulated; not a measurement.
{"property": "segregation of a dopant, solute or vacancy to a planar fault", "host": "Ru", "host_structure": "hcp", "fault": "coherent twin boundary on (1 0 -1 1)", "guest": "interstitial B", "series": ["Interstitials at the coherent twin boundary on (1 0 -1 1) in hcp Ru"], "definition": "A segregation energy is that of the cell with the guest at a site, less that with it at the reference, 6.2 Å from the fault's middle. A negative one means that the fault binds the guest. The crystal is mirrored across the boundary.", "method": "r²SCAN, with plane waves and PAW, in a fixed periodic cell of 252 sites, in which the faults lie 19 Å apart and the guest 9.7 Å from its images. The learned potential PET-MAD, which knows no charge, relaxed 23 starts, in the empty spheres near the fault and far from it. r²SCAN relaxed every atom from 4 starts, among them the potential's lowest forms, keeping each start's symmetry. The plane waves faded out smoothly about a cutoff of 450 eV, with Gaussian smearing of 0.2 eV, and energies are taken to zero width. It was relaxed on 4×3×1 k-points, and its energy is on 7×6×1 (generalised). The DFT code's search for lower electronic states ran on each final structure, on the coarser mesh, and included magnetic ones. PBEsol and RPBE repeated the main sites as single points on r²SCAN's structures, at 360 and 360 eV. The structures were scaled by 0.996 for PBEsol and 1.011 for RPBE, which brings the pure host to that functional's own volume. There is no spin–orbit coupling, and no vibration or temperature. Neighbours are listed out to 3.22 Å, or to 1.22 times the nearest one's distance if that is more.", "known_errors": "These segregation energies haven't been checked against measurements. Wider or longer cells, or denser k-meshes, moved the energies of ten substitutional solutes in nonmagnetic elemental metals by 0.005 eV (5%) on average, and at most by 0.02. Larger cells weren't tried in compounds. A search with three times the starts and no symmetry changed one of 13 cases drawn at random, none of them an interstitial, by over 0.01 eV. That was Ni in TiN, by 0.06, which can leave its site in several directions. A metal's expansion is an estimate, corrected by the finer mesh's stress and a guessed stiffness, and can differ by 0.05 Å from its relaxed structure's.", "segregation_energy_on_the_lowest_site_found_in_the_fault's_own_layers_eV": {"r2SCAN": -0.476, "PBEsol": -0.503, "RPBE": -0.431}, "agreement": "The methods agree on the sign. They span 0.072, or 15% of their mean size.", "sites": [{"height_ang": 0.0, "segregation_energy_eV": {"r2SCAN": 0.076}, "r2SCAN": {"neighbours_ang": "2 Ru at 1.986, 4 Ru at 2.034", "bader_charge_e": -0.1, "segregation_on_the_coarser_mesh_eV": 0.067}}, {"height_ang": 1.79, "segregation_energy_eV": {"r2SCAN": -0.476, "PBEsol": -0.503, "RPBE": -0.431}, "r2SCAN": {"neighbours_ang": "2 Ru at 2.019, 2 Ru at 2.034, 1 Ru at 2.050, 1 Ru at 2.246, 1 Ru at 3.154, 2 Ru at 3.207", "bader_charge_e": -0.09, "segregation_on_the_coarser_mesh_eV": -0.498}}, {"height_ang": -3.05, "segregation_energy_eV": {"r2SCAN": -0.147}, "r2SCAN": {"neighbours_ang": "2 Ru at 2.023, 1 Ru at 2.028, 3 Ru at 2.038, 1 Ru at 3.141", "bader_charge_e": -0.13, "segregation_on_the_coarser_mesh_eV": -0.154}}, {"height_ang": -6.18, "role": "the reference", "stands_at_eV": 0.0, "r2SCAN": {"neighbours_ang": "4 Ru at 2.014, 1 Ru at 2.025, 1 Ru at 2.031", "bader_charge_e": -0.12}}], "relaxation_volume_at_the_reference_from_the_cell's_pressure_r2SCAN_ang3": 8.6, "clean_fault_r2SCAN": {"energy_mJ_per_m2": 589, "expansion_along_the_normal_ang": 0.06, "volume_for_each_site_ang3": 13.55}, "perfect_crystal_r2SCAN": {"space_group": "P6_3/mmc (194)", "unstrained_cell_to_which_the_indices_refer": {"a_ang": 2.704, "b_ang": 2.704, "c_ang": 4.263, "alpha": 90.0, "beta": 90.0, "gamma": 120.0}, "bulk_modulus_at_fixed_shape_and_sites_GPa": 338}, "structures_r2SCAN": {"about": "The atoms are those nearest the guest, in Å from it, with z along the fault's normal.", "cell_ang": [[0.0, -9.727, 0.0], [9.465, 4.864, 0.0], [0.0, 0.0, 37.078]], "at_a_height_of_1.79_ang": ["B 0.000 0.000 0.000", "Ru 1.444 1.298 0.555", "Ru -1.444 1.298 0.555", "Ru -1.429 -1.443 0.116", "Ru 1.429 -1.443 0.116", "Ru 0.000 0.021 -2.050", "Ru 0.000 -0.285 2.228", "Ru 0.000 -2.587 -1.805", "Ru 1.351 2.290 -1.792", "Ru -1.351 2.290 -1.792", "Ru 2.725 0.047 -1.837", "Ru -2.725 0.047 -1.837", "Ru 0.000 2.353 2.542", "Ru 0.000 3.508 0.095", "Ru 2.723 -0.290 2.218", "Ru -2.723 -0.290 2.218", "Ru 0.000 -3.666 0.492", "Ru -1.360 -2.536 2.530", "Ru 1.360 -2.536 2.530", "Ru -2.712 -2.576 -1.792", "Ru 2.712 -2.576 -1.792", "Ru -1.373 -1.409 -3.712", "Ru 1.373 -1.409 -3.712", "Ru 4.056 1.208 0.503", "Ru -4.056 1.208 0.503", "Ru -4.054 -1.375 0.096", "Ru 4.054 -1.375 0.096", "Ru 2.721 2.338 2.543", "Ru -2.721 2.338 2.543", "Ru 2.715 3.514 0.090"], "at_the_reference": ["B 0.000 0.000 0.000", "Ru -1.447 1.386 -0.206", "Ru 1.447 1.386 -0.206", "Ru -1.447 -1.392 0.183", "Ru 1.447 -1.392 0.183", "Ru 0.000 0.186 2.016", "Ru 0.000 -0.192 -2.022", "Ru 0.000 -2.463 2.231", "Ru 2.727 0.180 1.909", "Ru -2.727 0.180 1.909", "Ru 0.000 2.455 -2.262", "Ru 2.727 -0.192 -1.919", "Ru -2.727 -0.192 -1.919", "Ru -1.364 2.435 2.224", "Ru 1.364 2.435 2.224", "Ru 0.000 3.570 0.161", "Ru 0.000 -3.570 -0.186", "Ru -1.364 -2.444 -2.254", "Ru 1.364 -2.444 -2.254", "Ru -1.354 -0.954 3.920", "Ru 1.354 -0.954 3.920", "Ru 2.710 -2.441 2.210", "Ru -2.710 -2.441 2.210", "Ru 4.056 1.312 -0.191", "Ru 4.056 -1.314 0.166", "Ru -4.056 1.312 -0.191", "Ru -4.056 -1.314 0.166", "Ru -2.709 2.430 -2.244", "Ru 2.709 2.430 -2.244", "Ru -1.350 0.940 -3.963"]}, "run_times": ["r²SCAN relaxation of the perfect crystal, in the DFT code (2 atoms): 19 s on 8 vCPUs (AMD EPYC).", "a search of a boundary's structures on the learned potential PET-MAD (36 atoms): 39 s on 16 vCPUs (Intel Xeon).", "r²SCAN relaxation of a fault, with single points of it and of the perfect crystal, in the DFT code (36 atoms): 875 s on 16 vCPUs (AMD EPYC).", "a search of a guest's sites and forms on the learned potential PET-MAD (252 atoms): 274 s on 16 vCPUs (Intel Xeon).", "r²SCAN runs of the wide cell without a guest, in the DFT code, 2 runs (252 atoms): 899 to 3,319 s each on 16 vCPUs (AMD EPYC 9755, Intel Xeon).", "r²SCAN relaxation and single point of a guest at one site, in the DFT code, 4 runs (253 atoms): 2,948 to 8,954 s each on 32 vCPUs (AMD EPYC, AMD EPYC 9755, Intel Xeon).", "PBEsol search for the perfect crystal's volume, in the DFT code (2 atoms): 7 s on 8 vCPUs (AMD EPYC).", "PBEsol single points on r²SCAN's structures, in the DFT code, 2 runs (253 atoms): 51 to 54 s each on one H100.", "RPBE search for the perfect crystal's volume, in the DFT code (2 atoms): 9 s on 8 vCPUs (AMD EPYC).", "RPBE single points on r²SCAN's structures, in the DFT code, 2 runs (253 atoms): 49 s each on one H100."]}